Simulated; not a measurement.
{"series": "Solutes and the host's own atoms diffusing along the coincidence interface of Ru(0001) with N-terminated wurtzite AlN(000-1)", "what_changes": "the moving element", "about": "These values are gathered from the members' own records, and the series may have further members that aren't given here. A pair of members is compared in the methods that have both. The methods disagree on it if two put it in opposite orders, each by more than any stated margin, and it's otherwise too close to tell if one is within that margin. Signs are counted likewise. A percentage is null where the mean size is within the margin. Agreement between methods doesn't show that they're right.", "quantities": [{"quantity": "activation energy in the easiest direction, in eV", "methods_and_checks": [{"for": ["H", "C", "N", "Ti", "Cu", "Mo", "Ru's own atoms", "Ta", "W"], "about": "r²SCAN forms and saddles in the DFT code, from a learned potential's search, with the other methods as single points on those structures, scaled to their own lattices. They're at 0 K, with one defect in a small periodic cell. Each activation energy counts from the lowest state in its own cell, so an interface that binds the mover can have a higher one than the crystal and still carry more. H, B, C, N and O were made to travel only as interstitials. Guests weren't tried inside the liner or cap. This sort missed its lab check, of activation energies along wires' interfaces. Differences between liners or caps were off by 0.39 eV, or 128% of their measured size. Real liners and caps are often amorphous, and ours are crystals."}, {"for": ["Co"], "about": "r²SCAN forms and saddles in the DFT code, from a learned potential's search, with the other methods as single points on those structures, scaled to their own lattices. They're at 0 K, with one defect in a small periodic cell. Each activation energy counts from the lowest state in its own cell, so an interface that binds the mover can have a higher one than the crystal and still carry more. H, B, C, N and O were made to travel only as interstitials. Guests weren't tried inside the liner or cap. This sort missed its lab check, of activation energies along wires' interfaces. Differences between liners or caps were off by 0.39 eV, or 128% of their measured size. Real liners and caps are often amorphous, and ours are crystals."}], "members": [{"member": "H", "r²SCAN": 0.54, "PBEsol": 0.53, "RPBE": 0.49}, {"member": "C", "r²SCAN": 1.55, "PBEsol": 1.68, "RPBE": 1.46}, {"member": "N", "r²SCAN": 1.17, "PBEsol": 1.35, "RPBE": 1.14}, {"member": "Ti", "note": "For Ti in place of Ru, with one Ru vacancy, at the interface: at its highest point in either direction the two sides have sheared by 0.4 Å, which one defect couldn't do to a wide interface, so that barrier may depend on the cell's width.", "r²SCAN": 3.72, "PBEsol": 4.02, "RPBE": 3.42}, {"member": "Co", "r²SCAN": 2.87, "PBEsol": 3.19, "RPBE": 2.73}, {"member": "Cu", "r²SCAN": 2.96, "PBEsol": 3.29, "RPBE": 2.76}, {"member": "Mo", "note": "For Mo in place of Ru, with one Ru vacancy, at the interface: at its highest point in either direction the two sides have sheared by 0.4 Å, which one defect couldn't do to a wide interface, so that barrier may depend on the cell's width.", "r²SCAN": 3.25, "PBEsol": 3.61, "RPBE": 2.97}, {"member": "Ru's own atoms", "note": "For the Ru vacancy, at the interface: at its highest point in either direction the two sides have sheared by 0.4 Å, which one defect couldn't do to a wide interface, so that barrier may depend on the cell's width.", "r²SCAN": 2.91, "PBEsol": 3.17, "RPBE": 2.7}, {"member": "Ta", "note": "For Ta in place of Ru, with one Ru vacancy, at the interface: at its highest point in either direction the two sides have sheared by 0.4 Å, which one defect couldn't do to a wide interface, so that barrier may depend on the cell's width.", "r²SCAN": 3.61, "PBEsol": 3.97, "RPBE": 3.32}, {"member": "W", "note": "For W in place of Ru, with one Ru vacancy, at the interface: at its highest point in either direction the two sides have sheared by 0.4 Å, which one defect couldn't do to a wide interface, so that barrier may depend on the cell's width.", "r²SCAN": 3.18, "PBEsol": 3.59, "RPBE": 2.9}], "agreement": {"margin": 0.05, "PBEsol against r²SCAN": {"on_each_member's_sign": {"agree": 10, "disagree": 0}, "on_each_pair's_order": {"agree": 41, "disagree": 0, "too_close_to_tell": 4}, "mean_difference": 0.264, "mean_absolute_difference_as_percent_of_the_mean_size": 10.3, "mean_absolute_difference_in_changes_between_members_as_percent_of_their_mean_size": 11.8}, "RPBE against r²SCAN": {"on_each_member's_sign": {"agree": 10, "disagree": 0}, "on_each_pair's_order": {"agree": 42, "disagree": 0, "too_close_to_tell": 3}, "mean_difference": -0.187, "mean_absolute_difference_as_percent_of_the_mean_size": 7.3, "mean_absolute_difference_in_changes_between_members_as_percent_of_their_mean_size": 9.9}}}, {"quantity": "segregation energy of the lowest state, in eV (negative where it's bound)", "methods_and_checks": [{"for": ["H", "C", "N", "Ti", "Cu", "Mo", "Ta", "W"], "about": "r²SCAN forms and saddles in the DFT code, from a learned potential's search, with the other methods as single points on those structures, scaled to their own lattices. They're at 0 K, with one defect in a small periodic cell. Each activation energy counts from the lowest state in its own cell, so an interface that binds the mover can have a higher one than the crystal and still carry more. H, B, C, N and O were made to travel only as interstitials. Guests weren't tried inside the liner or cap. This sort missed its lab check, of activation energies along wires' interfaces. Differences between liners or caps were off by 0.39 eV, or 128% of their measured size. Real liners and caps are often amorphous, and ours are crystals."}, {"for": ["Co"], "about": "r²SCAN forms and saddles in the DFT code, from a learned potential's search, with the other methods as single points on those structures, scaled to their own lattices. They're at 0 K, with one defect in a small periodic cell. Each activation energy counts from the lowest state in its own cell, so an interface that binds the mover can have a higher one than the crystal and still carry more. H, B, C, N and O were made to travel only as interstitials. Guests weren't tried inside the liner or cap. This sort missed its lab check, of activation energies along wires' interfaces. Differences between liners or caps were off by 0.39 eV, or 128% of their measured size. Real liners and caps are often amorphous, and ours are crystals."}], "members": [{"member": "H", "r²SCAN": -0.07, "PBEsol": 0.02, "RPBE": -0.02}, {"member": "C", "r²SCAN": -0.72, "PBEsol": -0.6, "RPBE": -0.58}, {"member": "N", "r²SCAN": -0.63, "PBEsol": -0.6, "RPBE": -0.62}, {"member": "Ti", "note": "For Ti in place of Ru, with one Ru vacancy, at the interface: at its highest point in either direction the two sides have sheared by 0.4 Å, which one defect couldn't do to a wide interface, so that barrier may depend on the cell's width.", "r²SCAN": -1.77, "PBEsol": -1.82, "RPBE": -1.6}, {"member": "Co", "r²SCAN": -0.41, "PBEsol": -0.22, "RPBE": -0.29}, {"member": "Cu"}, {"member": "Mo", "note": "For Mo in place of Ru, with one Ru vacancy, at the interface: at its highest point in either direction the two sides have sheared by 0.4 Å, which one defect couldn't do to a wide interface, so that barrier may depend on the cell's width.", "PBEsol": -0.76, "RPBE": -0.55}, {"member": "Ta", "note": "For Ta in place of Ru, with one Ru vacancy, at the interface: at its highest point in either direction the two sides have sheared by 0.4 Å, which one defect couldn't do to a wide interface, so that barrier may depend on the cell's width.", "r²SCAN": -1.47, "PBEsol": -1.56, "RPBE": -1.3}, {"member": "W", "note": "For W in place of Ru, with one Ru vacancy, at the interface: at its highest point in either direction the two sides have sheared by 0.4 Å, which one defect couldn't do to a wide interface, so that barrier may depend on the cell's width.", "r²SCAN": -0.46, "PBEsol": -0.58, "RPBE": -0.35}]}, {"quantity": "activation energy in the easiest direction less the perfect crystal's, in eV", "methods_and_checks": [{"for": ["H", "C", "N", "Ti", "Cu", "Mo", "Ru's own atoms", "Ta", "W"], "about": "r²SCAN forms and saddles in the DFT code, from a learned potential's search, with the other methods as single points on those structures, scaled to their own lattices. They're at 0 K, with one defect in a small periodic cell. Each activation energy counts from the lowest state in its own cell, so an interface that binds the mover can have a higher one than the crystal and still carry more. H, B, C, N and O were made to travel only as interstitials. Guests weren't tried inside the liner or cap. This sort missed its lab check, of activation energies along wires' interfaces. Differences between liners or caps were off by 0.39 eV, or 128% of their measured size. Real liners and caps are often amorphous, and ours are crystals."}, {"for": ["Co"], "about": "r²SCAN forms and saddles in the DFT code, from a learned potential's search, with the other methods as single points on those structures, scaled to their own lattices. They're at 0 K, with one defect in a small periodic cell. Each activation energy counts from the lowest state in its own cell, so an interface that binds the mover can have a higher one than the crystal and still carry more. H, B, C, N and O were made to travel only as interstitials. Guests weren't tried inside the liner or cap. This sort missed its lab check, of activation energies along wires' interfaces. Differences between liners or caps were off by 0.39 eV, or 128% of their measured size. Real liners and caps are often amorphous, and ours are crystals."}], "members": [{"member": "H", "r²SCAN": 0.02, "PBEsol": -0.05, "RPBE": -0.01}, {"member": "C", "r²SCAN": 0.09, "PBEsol": 0.1, "RPBE": 0.07}, {"member": "N", "r²SCAN": 0.16, "PBEsol": 0.28, "RPBE": 0.27}, {"member": "Ti", "note": "For Ti in place of Ru, with one Ru vacancy, at the interface: at its highest point in either direction the two sides have sheared by 0.4 Å, which one defect couldn't do to a wide interface, so that barrier may depend on the cell's width.", "r²SCAN": -1.33, "PBEsol": -1.3, "RPBE": -1.31}, {"member": "Co", "r²SCAN": -1.93, "PBEsol": -2.01, "RPBE": -1.86}, {"member": "Cu", "r²SCAN": -1.78, "PBEsol": -1.73, "RPBE": -1.68}, {"member": "Mo", "note": "For Mo in place of Ru, with one Ru vacancy, at the interface: at its highest point in either direction the two sides have sheared by 0.4 Å, which one defect couldn't do to a wide interface, so that barrier may depend on the cell's width.", "r²SCAN": -2.01, "PBEsol": -1.94, "RPBE": -1.93}, {"member": "Ru's own atoms", "note": "For the Ru vacancy, at the interface: at its highest point in either direction the two sides have sheared by 0.4 Å, which one defect couldn't do to a wide interface, so that barrier may depend on the cell's width.", "r²SCAN": -2.36, "PBEsol": -2.4, "RPBE": -2.21}, {"member": "Ta", "note": "For Ta in place of Ru, with one Ru vacancy, at the interface: at its highest point in either direction the two sides have sheared by 0.4 Å, which one defect couldn't do to a wide interface, so that barrier may depend on the cell's width.", "r²SCAN": -1.48, "PBEsol": -1.39, "RPBE": -1.43}, {"member": "W", "note": "For W in place of Ru, with one Ru vacancy, at the interface: at its highest point in either direction the two sides have sheared by 0.4 Å, which one defect couldn't do to a wide interface, so that barrier may depend on the cell's width.", "r²SCAN": -2.08, "PBEsol": -1.97, "RPBE": -2.01}], "agreement": {"margin": 0.05, "PBEsol against r²SCAN": {"on_each_member's_sign": {"agree": 9, "disagree": 0, "too_close_to_tell": 1}, "on_each_pair's_order": {"agree": 42, "disagree": 1, "too_close_to_tell": 2}, "mean_difference": 0.029, "mean_absolute_difference_as_percent_of_the_mean_size": 5.1, "mean_absolute_difference_in_changes_between_members_as_percent_of_their_mean_size": 7.8}, "RPBE against r²SCAN": {"on_each_member's_sign": {"agree": 9, "disagree": 0, "too_close_to_tell": 1}, "on_each_pair's_order": {"agree": 45, "disagree": 0}, "mean_difference": 0.06, "mean_absolute_difference_as_percent_of_the_mean_size": 5.3, "mean_absolute_difference_in_changes_between_members_as_percent_of_their_mean_size": 6.0}}}, {"quantity": "activation energy of that mover's dilute flux in the easiest direction less the perfect crystal's, in eV (with the segregation energy counted)", "methods_and_checks": [{"for": ["H", "C", "N", "Ti", "Cu", "Mo", "Ta", "W"], "about": "r²SCAN forms and saddles in the DFT code, from a learned potential's search, with the other methods as single points on those structures, scaled to their own lattices. They're at 0 K, with one defect in a small periodic cell. Each activation energy counts from the lowest state in its own cell, so an interface that binds the mover can have a higher one than the crystal and still carry more. H, B, C, N and O were made to travel only as interstitials. Guests weren't tried inside the liner or cap. This sort missed its lab check, of activation energies along wires' interfaces. Differences between liners or caps were off by 0.39 eV, or 128% of their measured size. Real liners and caps are often amorphous, and ours are crystals."}, {"for": ["Co"], "about": "r²SCAN forms and saddles in the DFT code, from a learned potential's search, with the other methods as single points on those structures, scaled to their own lattices. They're at 0 K, with one defect in a small periodic cell. Each activation energy counts from the lowest state in its own cell, so an interface that binds the mover can have a higher one than the crystal and still carry more. H, B, C, N and O were made to travel only as interstitials. Guests weren't tried inside the liner or cap. This sort missed its lab check, of activation energies along wires' interfaces. Differences between liners or caps were off by 0.39 eV, or 128% of their measured size. Real liners and caps are often amorphous, and ours are crystals."}], "members": [{"member": "H", "r²SCAN": -0.05, "PBEsol": -0.03, "RPBE": -0.03}, {"member": "C", "r²SCAN": -0.63, "PBEsol": -0.5, "RPBE": -0.51}, {"member": "N", "r²SCAN": -0.46, "PBEsol": -0.32, "RPBE": -0.35}, {"member": "Ti", "note": "For Ti in place of Ru, with one Ru vacancy, at the interface: at its highest point in either direction the two sides have sheared by 0.4 Å, which one defect couldn't do to a wide interface, so that barrier may depend on the cell's width.", "r²SCAN": -3.11, "PBEsol": -3.12, "RPBE": -2.91}, {"member": "Co", "r²SCAN": -2.34, "PBEsol": -2.23, "RPBE": -2.14}, {"member": "Cu", "r²SCAN": -2.42, "PBEsol": -2.41, "RPBE": -2.32}, {"member": "Mo", "note": "For Mo in place of Ru, with one Ru vacancy, at the interface: at its highest point in either direction the two sides have sheared by 0.4 Å, which one defect couldn't do to a wide interface, so that barrier may depend on the cell's width.", "r²SCAN": -2.69, "PBEsol": -2.7, "RPBE": -2.48}, {"member": "Ta", "note": "For Ta in place of Ru, with one Ru vacancy, at the interface: at its highest point in either direction the two sides have sheared by 0.4 Å, which one defect couldn't do to a wide interface, so that barrier may depend on the cell's width.", "r²SCAN": -2.95, "PBEsol": -2.95, "RPBE": -2.72}, {"member": "W", "note": "For W in place of Ru, with one Ru vacancy, at the interface: at its highest point in either direction the two sides have sheared by 0.4 Å, which one defect couldn't do to a wide interface, so that barrier may depend on the cell's width.", "r²SCAN": -2.55, "PBEsol": -2.55, "RPBE": -2.35}], "agreement": {"margin": 0.05, "PBEsol against r²SCAN": {"on_each_member's_sign": {"agree": 8, "disagree": 0, "too_close_to_tell": 1}, "on_each_pair's_order": {"agree": 36, "disagree": 0}, "mean_difference": 0.0433, "mean_absolute_difference_as_percent_of_the_mean_size": 2.5, "mean_absolute_difference_in_changes_between_members_as_percent_of_their_mean_size": 5.2}, "RPBE against r²SCAN": {"on_each_member's_sign": {"agree": 8, "disagree": 0, "too_close_to_tell": 1}, "on_each_pair's_order": {"agree": 35, "disagree": 0, "too_close_to_tell": 1}, "mean_difference": 0.154, "mean_absolute_difference_as_percent_of_the_mean_size": 8.1, "mean_absolute_difference_in_changes_between_members_as_percent_of_their_mean_size": 5.9}}}]}